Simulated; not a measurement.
{"formula": "Ti5GaSn2", "space_group": "I4/mcm", "property": "altermagnetism and spin splitting", "method": {"name": "r²SCAN", "program": "dft", "known_error": "Its classing of a given order agreed with a second analysis for all 137 antiferromagnets in our tests, so it is as sure as the calculated order and structure."}, "notes": ["The values leave out spin–orbit coupling.", "The remaining notes are on the crystal's structure and ground state.", "r²SCAN can give a metal moments that are too large, or that the real one lacks, and can choose the wrong order."], "caution": "The crystal's structure or ground state is in some doubt; see the notes after the results.", "structure": {"cell": {"a": 10.571, "c": 5.12}, "sites": [["Ti", "4b", 0, 0.5, 0.25], ["Ti", "16k", 0.0735, 0.2162, 0], ["Ga", "4a", 0, 0, 0.25], ["Sn", "8h", 0.165, 0.665, 0]], "relaxed_in": "r²SCAN", "starting_structure": "a guess, made by putting other elements into another crystal's structure, and relaxing or resizing it with learned potentials"}, "values": {"is_altermagnet": false, "largest_spin_moment_within_a_sphere_μB": 0.55, "best_other_order_less_best_altermagnet_meV_per_magnetic_atom": -8.5}, "ground_state": {"method": "r²SCAN", "program": "dft", "energy_above_hull_meV_per_atom": 0, "magnetic_order": "antiferromagnetic", "kind_of_order_is_decided_in_this_method": false}, "notes_on_the_results": {"notes": ["In the calculated order, spins are parallel out to 3.14 Å, and opposed in all of the Ti2–Ti2 pairs at 3.33 Å and in all at 3.41 Å. An element's sites are numbered as they come in the structure. The real crystal's pattern can be another.", "It isn't an altermagnet, since a translation takes one spin's atoms to the other's, which makes the two spins' bands the same at every k-point. Of the orders that were searched, the best altermagnet lies 8.5 meV per magnetic atom higher. That compares the best order of each sort on the structure and k-points of the search's rougher runs, and so leaves out what each gains by relaxing.", "The remaining notes are on the crystal's structure and ground state.", "The magnetic order is undecided, since the lowest states are too close to rank with confidence."]}}